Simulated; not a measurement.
{"formula": "CaMoN2", "space_group": "P6_3/mmc", "property": "orbital make-up of the electronic states", "method": {"name": "r²SCAN, with Löwdin's projections of the states", "program": "our DFT code", "known_error": "In our tests on 61 crystals, our DFT code and VASP agreed within 0.05 eV on a centre and 1 point on a share nine times in ten, but another choice of orbitals often changes a share by 10 to 60% of itself, and typically moves a centre by 0.1 eV, or by 0.3 for an early metal's d and 0.7 for a metal's p."}, "notes": ["Our DFT code projects the states on free atoms' orbitals, made orthogonal by Löwdin's method, and our own script averages over energy, so counts and shares are approximate.", "A shell's centre is the mean energy of the middle 80% of its filled states, over all its element's atoms, and its marks are the means around their 10% and 90% points. Its count includes its share of the bonds, so a formally empty shell has one too.", "What a shell has below the lowest energy that is counted, as in the 2s bands of N, O and F, is left out, so its count can be short.", "Energies are from the valence-band top, and states are counted down to −12 eV. A shell may have gaps between its marks, so its centre is a mean and needn't be a level. Weight in a distant band can pull a mark far out, and the centre too.", "The shares of the highest filled and the lowest empty state are means over any states that are degenerate with them. Those within 0.3 eV can differ, since a flatter band nearby can outweigh that state.", "The rest of the states lies in shells that aren't named, such as most elements' outer s, or in no orbital, as between the atoms. Most metals' empty p shells aren't projected on, so their neighbours' counts and shares take in part of that weight.", "The empty d shell of Ca is projected on for the shares, and not for the counts.", "The d shell of Ca is wide enough to take in part of the neighbours' states, so its weight in the filled states can be too high."], "caution": "The crystal's structure or ground state is in some doubt; see the notes after the results.", "values": {"filled_shells": {"Mo 4d": {"electrons_per_atom": 4.3, "centre_eV": -4.41, "lower_mark_eV": -6.9, "upper_mark_eV": -1.8}, "N 2p": {"electrons_per_atom": 4.3, "centre_eV": -4.84, "lower_mark_eV": -6.8, "upper_mark_eV": -2.8}}, "shares_within_0.3_eV_of_the_valence_band_top_percent": {"Mo 4d": 56, "N 2p": 36, "Ca 3d": 4, "the rest": 4}, "shares_within_0.3_eV_of_the_conduction_band_bottom_percent": {"Mo 4d": 80, "N 2p": 16, "Ca 3d": 1, "the rest": 3}, "shares_of_the_highest_filled_state_percent": {"Mo 4d": 57, "N 2p": 38, "the rest": 5}, "shares_of_the_lowest_empty_state_percent": {"Mo 4d": 81, "N 2p": 15, "Ca 3d": 1, "the rest": 4}}, "structure": {"cell": {"a": 3.02, "c": 11.372}, "sites": [["Ca", "2a", 0, 0, 0], ["Mo", "2c", "1/3", "2/3", 0.25], ["N", "4f", "1/3", "2/3", 0.6401]], "relaxed_in": "r²SCAN", "starting_structure": "a guess, made by putting other elements into another crystal's structure, and relaxing or resizing it with learned potentials"}, "ground_state": {"method": "r²SCAN", "program": "our DFT code", "energy_above_hull_meV_per_atom": 0, "magnetic_order": "none"}, "notes_on_the_results": {"notes": ["The remaining notes are on the crystal's structure and ground state.", "In r²SCAN, a gap as narrow as this crystal's is often half the real one, or less."]}, "run_times": {"this_property": ["Our DFT code, r²SCAN single point with density of states, 2 runs (8 atoms, 363 k-points, 2,205-point k-mesh for the density of states): 13 s each on 4 vCPUs (AMD EPYC).", "Of these, the runs added for the analysis of the shells (methods run: r²SCAN) used 52 vCPU-seconds.", "Of these, the runs added for the analysis of the band edges (methods run: r²SCAN) used 52 vCPU-seconds.", "A calculation may also rest on runs that weren't added for it."]}}